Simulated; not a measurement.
{"material": "Pm-3m PrHg(111) on Pnma SrCaSi(001)", "family": "metals on semiconductors and insulators", "design": {"substrate": "SrCaSi", "film": "PrHg", "fit": 1}, "method": "One abrupt interface between two stoichiometric slabs in vacuum, at 0 K, with the film strained to the substrate. Indices are on the axes of each space group's standard setting. Each crystal was relaxed beforehand in r²SCAN+rVV10 in VASP. The learned potential PET-MAD ranked its faces and endings, and with D3 chose the arrangement, and but for magnetic metals and some other magnets set the film's thinning and inner displacements and each slab's far face, which DFT holds as they are. r²SCAN+rVV10 in our DFT code (PAW, 480 eV, dipole correction) relaxed up to 6 Å on each side of the interface, and the same atoms of each slab alone, for up to three pairs of endings. The values are those of the pair with the highest work of separation less the cost of its two cuts, which is the potential's less what the bare slabs gain in DFT. Band edges are those of the unstrained bulk crystals in HSE06, plus any spin–orbit shift from r²SCAN in VASP, lined up by the atoms' potentials in each slab's middle, and followed to the interface along any field there.", "check_against_measurements": {"summary": "The barriers were compared with published measurements on 249 pairs, whatever face was measured and with a pair's two barriers related by its measured gap, and were 0.45 eV off for electrons and 0.53 for holes (root mean square), with the largest misses on wide gaps. Their differences between two substrates under one metal beat predicting none, though for electrons only narrowly without the gaps of over 5 eV, but those between two metals on one substrate didn't: they were 0.44 eV off against 0.38, though 70% of those measured at 0.2 eV or more had the right sign. The works were compared with those of 62 pairs, mostly from liquid drops on ceramics or glass and then raised by 28% (the median by which the solid metals' calculated surface energies exceed their liquids' measured surface tensions), and were 0.76 J/m² too high on average, most of all on nitrides, SiC and diamond, and their differences were worse than predicting none (1.04 against 0.54 J/m²). The dipole is unchecked. Where two metals' barriers were calculated to differ by 0.65 eV or more, the measured difference was typically a third of that, so a ranking of metals is the calculation's, and may not hold in real contacts. The 25 electron barriers that were calculated at 0.6 eV or less, with 1.5 eV or more for holes, were 0.5 eV too low on average. About a fifth of the library was added after this comparison: most of its magnets, ordered alloys and semimetals, every crystal of over 24 atoms, and those with Pr, Nd or a noble gas. Eleven electron barriers with those metals, seven of them Cr's, were then 0.77 eV off, or 0.43 without Cr on BN, which was 2.2 eV too low. Three more were stopped unfinished.", "properties": {"electron barrier": {"bar": "missed, with an error in a change of substrate of 0.63 eV, against a bar of 0.40 and 1.31 for predicting no change", "least_change_taken_as_resolved": "0.65 eV"}, "hole barrier": {"bar": "missed, with an error in a change of substrate of 0.80 eV, against a bar of 0.40 and 1.71 for predicting no change", "least_change_taken_as_resolved": "0.8 eV"}}, "failed": {"a barrier's change between two metals on one substrate": "an error of 0.44 eV, against a bar of 0.40 and 0.38 for predicting no change", "work of separation": "an error in a change of 1.04 J/m², against a bar of 0.45 and 0.54 for predicting no change"}}, "known_limit": "Against measurements of liquid metals on crystals with a gap, this method's works of separation did worse than predicting no change. They are those of ideal, clean faces, and can be many times the measured ones, above all on diamond, SiC and nitrides.", "warnings": ["The 4f electrons of Pr are held in the core, as for a trivalent atom, by pslibrary's PAW files with an added f projector that was set by agreement with VASP.", "Nothing tests how far the two crystals would react in time, or whether this interface could be grown. Other faces, endings or oxygen contents can give very different values."], "substrate": {"formula": "SrCaSi", "space_group": "Pnma", "lattice_lengths_A": [8.066, 4.911, 9.105], "face": "(001)", "cells_in_the_ending": 1, "outer_planes_before_relaxing": "Sr, CaSi at 0.8 Å, CaSi at 2.5 Å", "on_the_relaxed_bare_face": "each element's outermost atom lies at a depth of 0.0 Å for Sr, 0.8 Å for Si and 0.8 Å for Ca", "hse06_gap_eV": 0.84, "r2scan_rvv10_gap_without_spin_orbit_coupling_eV": 0.67, "spin_orbit_coupling_included": true, "bare_ionisation_energy_eV": 2.72, "bare_electron_affinity_eV": 1.88}, "film": {"formula": "PrHg", "space_group": "Pm-3m", "lattice_lengths_A": [3.825, 3.825, 3.825], "face": "(111)", "cells_in_the_ending": 1, "outer_planes_before_relaxing": "Hg, Pr at 1.1 Å, Hg at 2.2 Å", "on_the_relaxed_bare_face": "each element's outermost atom lies at a depth of 0.0 Å for Hg and 0.9 Å for Pr", "note": "The lattice lengths are the unstrained crystal's, and the bare levels the strained film's.", "bare_work_function_eV": 3.62}, "fit": "3 cells of PrHg(111) on 2 of SrCaSi(001), with [11-2] along [1-10], in 79.2 Å² and 96 atoms; the film is strained by +4.8% and −0.6% in the plane and −1.6% along its normal", "values": {"electron_barrier_eV": 0.37, "hole_barrier_eV": 0.47, "work_of_separation_J_per_m2": 1.23, "shortest_distance_across_A": 2.74, "interface_dipole_eV": 1.37}, "standard_errors": {"work_of_separation_J_per_m2": 0.02, "electron_barrier_eV": 0.03, "hole_barrier_eV": 0.03, "interface_dipole_eV": 0.5, "shortest_distance_across_A": 0.08}, "definitions": {"electron_barrier_eV": "The substrate's conduction edge less the Fermi level.", "hole_barrier_eV": "The Fermi level less the substrate's valence edge.", "work_of_separation_J_per_m2": "The energy to part the interface into two relaxed slabs, with the film still strained.", "shortest_distance_across_A": "The shortest distance between an atom of the substrate and one of the film.", "interface_dipole_eV": "How far joining raises the film's levels against the substrate's, from where a common vacuum level puts them.", "standard_errors": "Rough allowances for tied endings, a field in a slab, charge in r²SCAN's bands or a semimetal's gap on the k-mesh. They aren't statistical, and leave out the method's own error."}, "search": ["the learned potential PET-MAD, with D3's dispersion, relaxed 32 placings of 2 pairs of endings, and has a work of separation of 1.26 J/m² for this one", "SrCaSi ends, before relaxing and in one cell of its face, in Sr, CaSi at 0.8 Å, CaSi at 2.5 Å", "PrHg ends, before relaxing and in one cell of its face, in Hg, Pr at 1.1 Å, Hg at 2.2 Å", "the potential has no spin, and was given La in place of Pr"], "other_endings": ["in the same DFT with PrHg ending in Pr, Hg at 1.1 Å, Pr at 2.2 Å, which ranks 0.01 J/m² behind: electron barrier 0.44 eV, hole barrier 0.40 eV, dipole +0.38 eV and work of separation 1.19 J/m², with a bare work function of 2.70 eV for PrHg and Pr–Si nearest across (its joined cell's furthest atom, of Pr, moved 1.04 Å)", "another pair of endings ties with the first, in this ranking or in the potential's alone, so its values could have come first"], "bonding": "shortest distance across 2.74 Å (Hg–Si, the film's atom first); contacts within 1.17 times their covalent radii and 0.7 Å of both atoms' shortest: Hg–Si 1.3 per nm² at 2.74 Å, Hg–Ca 2.5 per nm² at 2.98–3.16 Å, Hg–Sr 6.3 per nm² at 3.05–3.72 Å, Pr–Si 2.5 per nm² at 3.11–3.34 Å, Pr–Sr 1.3 per nm² at 3.43 Å", "structure": {"cell_A": [[4.911, 8.066, 0.0], [-4.911, 8.066, 0.0], [0.0, 0.0, 48.0]], "symbols": "Sr Si Ca Ca Si Sr Sr Si Ca Ca Si Sr Sr Si Ca Ca Si Sr Sr Si Ca Ca Si Sr Sr Si Ca Ca Si Sr Sr Si Ca Ca Si Sr Sr Si Ca Ca Si Sr Sr Si Ca Ca Si Sr Sr Si Ca Ca Si Sr Sr Si Ca Ca Si Sr Pr Hg Pr Hg Pr Hg Pr Hg Pr Hg Pr Hg Pr Hg Pr Hg Pr Hg Pr Hg Pr Hg Pr Hg Pr Hg Pr Hg Pr Hg Pr Hg Pr Hg Pr Hg", "substrate_atoms": 60, "positions_from_the_learned_potential_A": [[-1.23, 11.8, 6.56], [-3.68, 10.04, 7.37], [1.22, 7.08, 7.39], [-1.23, 9.2, 8.84], [3.68, 6.14, 8.99], [1.23, 3.94, 9.77], [1.23, 7.95, 11.05], [-1.23, 10.22, 11.73], [-1.23, 13.29, 12.02], [1.23, 2.84, 13.37], [1.23, 5.91, 13.66], [-1.23, 8.24, 14.32], [-1.23, 12.27, 15.61], [-3.68, 9.95, 16.28], [1.23, 6.87, 16.57], [-1.23, 9.26, 17.92], [3.68, 6.19, 18.21], [1.23, 3.86, 18.88], [1.23, 7.89, 20.16], [-1.23, 10.22, 20.83], [-1.23, 13.29, 21.12], [1.23, 2.84, 22.47], [1.23, 5.91, 22.76], [-1.23, 8.21, 23.4], [-1.21, 12.25, 24.67], [-3.67, 9.91, 25.32], [1.21, 6.93, 25.77], [-1.2, 9.09, 26.99], [3.63, 6.13, 27.31], [1.34, 3.86, 27.74], [-1.23, 3.73, 6.56], [1.23, 10.04, 7.37], [-3.69, 7.08, 7.39], [3.68, 9.2, 8.84], [-1.23, 6.14, 8.99], [1.23, 12.0, 9.77], [-3.68, 7.95, 11.05], [-1.23, 2.15, 11.73], [-1.23, 5.22, 12.02], [1.23, 10.91, 13.37], [1.23, 13.98, 13.66], [3.68, 8.24, 14.32], [-1.23, 4.21, 15.61], [1.23, 9.95, 16.28], [-3.68, 6.87, 16.57], [3.68, 9.26, 17.92], [-1.23, 6.19, 18.21], [1.23, 11.93, 18.88], [-3.68, 7.89, 20.16], [-1.23, 2.15, 20.83], [-1.23, 5.22, 21.12], [1.23, 10.91, 22.47], [1.23, 13.98, 22.76], [3.69, 8.22, 23.43], [-1.25, 4.16, 24.68], [1.22, 9.94, 25.37], [-3.69, 6.92, 25.77], [3.69, 9.26, 27.05], [-1.22, 5.99, 27.27], [1.1, 12.12, 27.92], [0.88, 12.46, 41.44], [2.57, 9.78, 40.7], [-0.69, 9.78, 39.39], [1.01, 12.48, 38.29], [2.67, 9.79, 37.15], [-0.56, 9.79, 36.01], [1.08, 12.48, 34.93], [2.54, 9.75, 33.76], [-0.88, 9.82, 32.83], [1.25, 12.42, 31.53], [2.2, 9.29, 30.53], [-0.85, 10.18, 29.74], [0.88, 7.09, 41.44], [2.57, 4.4, 40.7], [-0.69, 4.4, 39.39], [1.01, 7.1, 38.29], [2.67, 4.41, 37.15], [-0.56, 4.41, 36.01], [1.08, 7.1, 34.93], [-2.08, 12.7, 33.77], [-0.4, 4.01, 32.7], [0.89, 6.84, 31.85], [-1.78, 13.17, 30.48], [-1.1, 3.75, 29.58], [0.88, 1.71, 41.44], [-2.34, 7.09, 40.7], [4.22, 7.09, 39.39], [1.01, 1.72, 38.29], [-2.24, 7.1, 37.15], [-0.56, 15.17, 36.01], [-3.83, 9.79, 34.93], [-1.99, 6.85, 33.69], [-0.18, 15.46, 32.68], [-3.66, 9.93, 30.94], [-1.75, 6.9, 30.12], [0.03, 15.53, 29.39]], "relaxed_positions_A": [[-1.23, 11.8, 6.56], [-3.68, 10.04, 7.37], [1.22, 7.08, 7.39], [-1.23, 9.2, 8.84], [3.68, 6.14, 8.99], [1.23, 3.94, 9.77], [1.23, 7.95, 11.05], [-1.23, 10.22, 11.73], [-1.23, 13.29, 12.02], [1.23, 2.84, 13.37], [1.23, 5.91, 13.66], [-1.23, 8.24, 14.32], [-1.23, 12.27, 15.61], [-3.68, 9.95, 16.28], [1.23, 6.87, 16.57], [-1.23, 9.26, 17.92], [3.68, 6.19, 18.21], [1.23, 3.86, 18.88], [1.23, 7.89, 20.16], [-1.23, 10.22, 20.83], [-1.23, 13.29, 21.12], [1.23, 2.84, 22.47], [1.23, 5.91, 22.76], [-1.24, 8.21, 23.39], [-1.19, 12.23, 24.67], [-3.67, 9.85, 25.3], [1.23, 6.86, 25.78], [-1.14, 9.03, 27.0], [3.63, 6.03, 27.36], [1.37, 3.68, 27.75], [-1.23, 3.73, 6.56], [1.23, 10.04, 7.37], [-3.69, 7.08, 7.39], [3.68, 9.2, 8.84], [-1.23, 6.14, 8.99], [1.23, 12.0, 9.77], [-3.68, 7.95, 11.05], [-1.23, 2.15, 11.73], [-1.23, 5.22, 12.02], [1.23, 10.91, 13.37], [1.23, 13.98, 13.66], [3.68, 8.24, 14.32], [-1.23, 4.21, 15.61], [1.23, 9.95, 16.28], [-3.68, 6.87, 16.57], [3.68, 9.26, 17.92], [-1.23, 6.19, 18.21], [1.23, 11.93, 18.88], [-3.68, 7.89, 20.16], [-1.23, 2.15, 20.83], [-1.23, 5.22, 21.12], [1.23, 10.91, 22.47], [1.23, 13.98, 22.76], [3.68, 8.22, 23.42], [-1.26, 4.15, 24.69], [1.24, 9.89, 25.34], [-3.7, 6.89, 25.8], [3.67, 9.2, 27.06], [-1.24, 5.96, 27.33], [1.12, 12.08, 27.94], [0.89, 12.52, 41.31], [2.58, 9.83, 40.57], [-0.68, 9.83, 39.25], [1.02, 12.53, 38.16], [2.68, 9.84, 37.02], [-0.55, 9.84, 35.88], [1.09, 12.53, 34.79], [2.69, 9.85, 33.81], [-0.82, 9.88, 32.78], [1.18, 12.55, 31.5], [2.41, 9.6, 30.71], [-0.68, 10.09, 29.75], [0.89, 7.14, 41.31], [2.58, 4.45, 40.57], [-0.68, 4.46, 39.25], [1.02, 7.15, 38.16], [2.68, 4.46, 37.02], [-0.55, 4.46, 35.88], [1.09, 7.15, 34.79], [-2.09, 12.7, 33.73], [-0.4, 4.21, 32.64], [0.88, 7.04, 31.68], [-1.9, 13.04, 30.47], [-1.02, 4.09, 29.6], [0.89, 1.76, 41.31], [-2.33, 7.14, 40.57], [4.23, 7.15, 39.25], [1.02, 1.78, 38.16], [-2.23, 7.15, 37.02], [-0.55, 15.22, 35.88], [-3.82, 9.84, 34.79], [-2.02, 6.95, 33.65], [-0.24, 15.44, 32.65], [-3.63, 9.95, 31.01], [-1.96, 7.04, 30.16], [-0.22, 15.49, 29.47]], "largest_force_eV_per_A": 0.079}, "run_times": ["structure search with the learned potential PET-MAD and D3 (96 atoms): 146 s on 16 vCPUs (AMD EPYC).", "r²SCAN+rVV10 potentials and edges of a bulk crystal in our DFT code (12 atoms): 6 s on 16 vCPUs (AMD EPYC).", "HSE06 band edges of a bulk crystal in our DFT code (12 atoms): 9 s on 16 vCPUs (AMD EPYC).", "r²SCAN+rVV10 relaxation of a slab in our DFT code, 5 runs (36 to 96 atoms): 38 to 408 s each on 16 vCPUs (AMD EPYC).", "r²SCAN+rVV10 single point of a slab in our DFT code, 5 runs (36 to 96 atoms): 37 to 350 s each on 16 vCPUs (AMD EPYC)."]}